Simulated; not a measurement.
{"formula": "Mn3Al9Ge", "space_group": "P6_3/mmc", "property": "altermagnetism and spin splitting", "method": {"name": "r²SCAN", "program": "dft", "known_error": "Its classing of a given order agreed with a second analysis for all 137 antiferromagnets in our tests, so it is as sure as the calculated order and structure."}, "notes": ["The remaining notes are on the crystal's structure and ground state.", "r²SCAN can give a metal moments that are too large, or that the real one lacks, and can choose the wrong order."], "caution": "The crystal's structure or ground state is in some doubt; see the notes after the results.", "structure": {"cell": {"a": 7.532, "c": 7.771}, "sites": [["Mn", "6h", 0.1186, 0.2372, 0.25], ["Al", "6h", 0.4587, 0.9174, 0.25], ["Al", "12k", 0.2051, 0.4102, 0.562], ["Ge", "2a", 0, 0, 0]], "relaxed_in": "r²SCAN", "starting_structure": "a guess, made by putting other elements into another crystal's structure, and relaxing or resizing it with learned potentials"}, "values": {"is_altermagnet": false, "largest_spin_moment_within_a_sphere_μB": 2.27, "best_other_order_less_best_altermagnet_meV_per_magnetic_atom": -86}, "ground_state": {"method": "r²SCAN", "program": "dft", "energy_above_hull_meV_per_atom": 33, "magnetic_order": "antiferromagnetic", "kind_of_order_is_decided_in_this_method": false}, "notes_on_the_results": {"notes": ["In the calculated order, spins are parallel out to 2.68 Å, and opposed in all of the Mn–Mn pairs at 4.18 Å and in none at 4.85 Å. The real crystal's pattern can be another.", "It isn't an altermagnet, since an inversion takes one spin's atoms to the other's, which makes the two spins' bands the same at every k-point. Of the orders that were searched, the best altermagnet lies 86 meV per Mn higher. That compares the best order of each sort on the structure and k-points of the search's rougher runs, and so leaves out what each gains by relaxing.", "The remaining notes are on the crystal's structure and ground state.", "The magnetic order is undecided, since the lowest states are too close to rank with confidence."]}}